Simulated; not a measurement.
{"material": "amorphous Al₅₅Si₄₅ oxynitride with 28% N", "family": "silicate, aluminate and oxynitride glasses", "design": {"Al": 55, "Mg": 0, "Sr": 0, "La": 0, "Y": 0, "Sc": 0, "Ta": 0, "Ti": 0, "nitrogen": 28}, "nominal_atomic_percent": {"Al": 21.89, "Si": 17.91, "O": 43.35, "N": 16.86}, "method": "One small cell of this glass, which a learned potential quenched from the melt. r²SCAN in the DFT code relaxed the atoms without spin, in a cell whose volume the potential had set, and HSE06 was run on the result. A gap lies between a cell's highest filled and lowest empty levels at Γ, so tail and defect states count. The formation energy is from the elements' crystals and O₂ and N₂ molecules, with no correction. The quench is many orders of magnitude faster than any real melt's, and the glass has no hydrogen or pores, so a deposited film may be denser or lighter. This composition may crystallise, unmix or lose nitrogen when it is really melted.", "check_against_measurements": "None of these values has been checked against measurements.", "atoms_in_the_cell": {"Al": 18, "N": 14, "O": 34, "Si": 14}, "shows_crystalline_order": false, "formation_energy_ev_per_atom": -2.42, "r2scan_gap_ev": 3.441, "hse06_gap_ev": 4.352, "relaxation": {"converged": true, "steps": 7, "energy_change_ev": -0.125, "largest_force_left_ev_per_angstrom": 0.046}, "structure_from_the_learned_potential": {"cubic_cell_side_angstrom": 9.865, "positions_angstrom": {"Al": [[1.106, 5.931, 1.633], [0.344, 7.714, 4.894], [0.196, 3.783, 3.256], [1.03, 4.783, 6.156], [5.347, 4.698, 6.125], [7.886, 5.903, 1.87], [4.854, 6.133, 9.111], [6.659, 8.172, 7.209], [1.192, 0.396, 6.634], [4.125, 0.285, 7.365], [6.335, 8.069, 0.506], [3.23, 4.56, 4.155], [4.24, 2.817, 9.787], [8.453, 0.959, 3.273], [6.87, 4.146, 9.163], [2.285, 7.509, 7.133], [3.691, 1.818, 4.662], [2.186, 8.212, 9.597]], "N": [[2.759, 1.264, 6.407], [5.717, 9.801, 0.825], [9.502, 5.294, 2.444], [6.947, 4.661, 5.237], [2.994, 6.677, 8.663], [2.133, 4.086, 7.541], [7.395, 2.139, 6.378], [3.078, 8.639, 1.428], [1.258, 8.821, 8.028], [6.161, 7.29, 5.68], [2.679, 0.732, 3.489], [4.14, 8.045, 3.597], [4.027, 3.461, 5.647], [3.343, 1.594, 0.901]], "O": [[7.965, 7.721, 1.192], [7.038, 5.371, 0.446], [9.437, 9.501, 2.62], [0.445, 9.32, 5.474], [5.263, 1.164, 4.736], [3.669, 9.436, 8.951], [2.886, 5.867, 2.411], [9.381, 4.004, 6.202], [1.059, 2.621, 2.262], [5.98, 2.77, 0.235], [7.386, 1.004, 8.945], [1.269, 5.044, 0.147], [0.756, 7.582, 0.888], [7.686, 1.536, 1.821], [1.49, 4.351, 4.474], [3.508, 3.087, 3.164], [4.104, 5.861, 5.153], [5.019, 6.886, 1.014], [7.608, 0.182, 4.586], [1.483, 7.9, 3.558], [8.716, 6.876, 4.881], [9.59, 1.007, 7.656], [5.946, 7.556, 8.703], [5.875, 9.811, 6.874], [8.309, 8.443, 7.663], [9.378, 9.569, 0.018], [5.674, 4.91, 7.937], [3.845, 4.525, 9.701], [8.783, 2.703, 4.042], [3.671, 8.315, 6.314], [4.248, 2.185, 8.128], [8.29, 3.372, 8.575], [6.756, 6.311, 3.145], [1.241, 6.564, 6.094]], "Si": [[2.527, 1.992, 2.345], [6.559, 0.847, 5.582], [7.233, 6.295, 4.696], [4.563, 7.475, 5.142], [9.499, 9.257, 8.311], [8.093, 3.438, 5.441], [8.185, 1.944, 7.883], [2.421, 5.045, 8.94], [2.657, 8.963, 3.211], [6.744, 1.293, 0.572], [3.894, 7.162, 2.15], [9.368, 8.613, 1.309], [3.208, 2.857, 6.994], [4.032, 0.06, 0.646]]}}, "structure_relaxed_by_dft": {"cubic_cell_side_angstrom": 9.865, "positions_angstrom": {"Al": [[1.064, 5.913, 1.569], [0.326, 7.734, 4.908], [0.201, 3.793, 3.242], [1.005, 4.789, 6.179], [5.396, 4.684, 6.14], [7.862, 5.892, 1.86], [4.877, 6.123, 9.14], [6.665, 8.166, 7.192], [1.208, 0.39, 6.658], [4.137, 0.315, 7.397], [6.341, 8.092, 0.493], [3.248, 4.453, 4.304], [4.266, 2.833, 9.813], [8.467, 0.95, 3.266], [6.895, 4.156, 9.154], [2.277, 7.502, 7.143], [3.721, 1.775, 4.673], [2.179, 8.216, 9.613]], "N": [[2.769, 1.271, 6.42], [5.719, 9.819, 0.804], [9.477, 5.284, 2.423], [6.981, 4.664, 5.237], [3.001, 6.68, 8.672], [2.164, 4.102, 7.529], [7.387, 2.134, 6.369], [3.047, 8.683, 1.435], [1.263, 8.823, 8.047], [6.143, 7.258, 5.683], [2.659, 0.738, 3.513], [4.119, 8.028, 3.586], [4.099, 3.411, 5.684], [3.361, 1.613, 0.927]], "O": [[7.961, 7.717, 1.188], [6.971, 5.396, 0.43], [9.446, 9.493, 2.608], [0.434, 9.333, 5.509], [5.29, 1.129, 4.683], [3.659, 9.453, 8.963], [2.812, 5.949, 2.214], [9.391, 3.95, 6.217], [1.091, 2.662, 2.252], [6.007, 2.783, 0.237], [7.382, 1.015, 8.923], [1.196, 5.034, 0.072], [0.738, 7.59, 0.869], [7.713, 1.529, 1.8], [1.497, 4.338, 4.508], [3.526, 3.08, 3.212], [4.104, 5.823, 5.138], [5.012, 6.943, 1.004], [7.632, 0.164, 4.583], [1.478, 7.909, 3.593], [8.715, 6.875, 4.895], [9.594, 1.017, 7.663], [5.958, 7.554, 8.692], [5.869, 9.805, 6.856], [8.313, 8.446, 7.652], [9.352, 9.586, 0.018], [5.685, 4.9, 7.945], [3.829, 4.525, 9.709], [8.799, 2.695, 4.035], [3.644, 8.283, 6.279], [4.25, 2.186, 8.155], [8.314, 3.378, 8.593], [6.757, 6.307, 3.15], [1.212, 6.567, 6.131]], "Si": [[2.542, 2.003, 2.373], [6.567, 0.836, 5.56], [7.239, 6.3, 4.692], [4.548, 7.442, 5.124], [9.493, 9.265, 8.312], [8.1, 3.421, 5.43], [8.19, 1.963, 7.873], [2.414, 5.044, 8.942], [2.632, 8.968, 3.227], [6.763, 1.299, 0.56], [3.848, 7.198, 2.11], [9.355, 8.612, 1.298], [3.219, 2.86, 7.014], [4.032, 0.075, 0.662]]}}, "run_times": ["a learned potential's quench at 7 K/ps in LAMMPS, 4 melts to a run, 4 runs (400 to 402 atoms): 3,743 to 3,953 s each on 4 vCPUs (AMD EPYC).", "a learned potential's quench of 6 small cells in LAMMPS (78 atoms): 252 s on 4 vCPUs (AMD EPYC).", "r²SCAN relaxation, 6 runs (78 to 80 atoms): 16 to 34 s each on 16 vCPUs (AMD EPYC).", "r²SCAN single point, 6 runs (78 to 80 atoms): 5 to 9 s each on 16 vCPUs (AMD EPYC, Intel Xeon).", "HSE06 single point, 6 runs (78 to 80 atoms): 11 to 33 s each on 16 vCPUs (AMD EPYC, Intel Xeon)."]}